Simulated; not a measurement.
{"subject": "a clean grain boundary", "material": "TaN (WC type)", "boundary": "(22-45) twin boundary", "method": "Plane-wave PAW DFT in our DFT code, at 0 K, without vibrations or spin–orbit coupling. The cell is a periodic bicrystal of 108 atoms, with two equivalent boundaries about 13 Å apart. r²SCAN relaxed its atoms (to 0.01 eV/Å, from a shaken start in place of the program's test for saddles) and its third vector, with the other two held at r²SCAN's bulk lattice. The boundary's energy is the bicrystal's excess over the perfect crystal, on the same k-points in the plane. The work of separation is the energy to part one boundary into two faces in the same repeat, so it has no plastic work and no larger reconstruction. The faces are as the cut leaves them, and may keep part of the boundary. r²SCAN relaxed the faces on a coarser mesh, and their energy is on the bicrystal's. The values in PBEsol and RPBE are single points on r²SCAN's structures, scaled evenly to each method's own bulk volume. The bicrystal's mesh has 78 k-points, a Gaussian smearing of 0.15 eV is extrapolated to none, and the smooth cutoff's middle is 510 eV in r²SCAN, 480 eV in PBEsol and 480 eV in RPBE. The search for lower electronic states was on for these energies.", "search": "Potentials only proposed the structures. 4,759 trials, many with annealing, varied the grains' slide and the boundary's number of atoms, in repeats of up to 2 coincidence cells, at the crystal's own composition. Most ran on the learned potential NEP89, and the learned potential PET-MAD ranked the best. The first two searches, which were independent, did not end on the same energy. r²SCAN relaxed 4 candidates, and this is the lowest that ended soundly, or the simplest within 0.003 J/m² plus 0.7% of it. The cut is the weakest that the potential found among 80 flat and wavy ones.", "lab_check": "Our energies of conducting compounds' boundaries have no lab check, as we found no usable measurement.", "our_tests": "These are of samples from all our crystals. Of 62 boundaries searched again, about three times as long and from other seeds, 4 fell by 3 to 5% in energy and no other by over 1%. In 30, grains 1.7 times as thick changed the energy by 1.3% on average (at most 6.5%), and the excess volume by 0.03 Å (10% of its mean). Relaxing 13 again, with no symmetry and the program's own tolerances and test for saddles, left 12 within 0.5%, while one grain of the other transformed. On six, VASP's r²SCAN was within 3% of our DFT code's in the work of separation, and in the energy within 4%, or 0.003 J/m² for a twin of 0.02.", "doubts": ["Its work of separation is an upper bound, as a larger repeat or a further search may find a weaker cut.", "Some of these results are doubtful; see the notes after them."], "geometry": {"relation": "The upper grain is the lower one turned by 180° about the boundary's normal.", "disorientation_deg": 94, "lower_grain's_directions": {"x": "[1-100]", "y": "[5 5 -10 -12]"}, "r²SCAN_lattice_constants_A": [2.937, 2.937, 2.885], "in_series": ["twins by 180° on planes through [1-100], at 76° (twice the plane's angle to (0001))"]}, "boundary_energy_J_m2": {"r²SCAN": 3.287, "PBEsol": 3.43, "RPBE": 2.731}, "work_of_separation_J_m2": {"r²SCAN": 3.68, "PBEsol": 3.84, "RPBE": 3.05}, "agreement": "The methods agree on the sign of the boundary's energy, and span 21% of r²SCAN's value. The methods agree on the sign of the work of separation, and span 21% of r²SCAN's value.", "r²SCAN_plain_faces": {"about": "r²SCAN relaxed the perfect crystal's slab, 14 Å thick or more and in its smallest repeat, at the flat cut on this plane that the potential found weakest. Where the grains' planes differ, it's the mean of their two slabs. The work to those faces is the work of that cleaving less the boundary's energy.", "work_of_cleaving_the_perfect_crystal_J_m2": 6.74, "work_of_separation_to_those_faces_J_m2": 3.46}, "r²SCAN_form": {"about": "A bond joins unlike atoms within 2.78 Å, so any between like atoms go uncounted. An atom is disturbed if its nearest shells, of twelve or more atoms, lie, as a root mean square, over a tenth of the shortest bond from their places in either grain. A hole's radius is the distance from its middle to the nearest nucleus. Counts are for one boundary.", "excess_volume_A3_per_A2": 0.98, "repeat_in_coincidence_cells": 1, "repeat's_area_A2": 47.5, "the_boundary's_plane_is": "no mirror or glide plane", "disturbed_atoms_per_nm2": 48.4, "net_bonds_missing_per_nm2": 27.4, "bonds_cut_in_separation_per_nm2": 12.6, "shortest_distances_A": {"bicrystal": {"N–N": 2.65, "N–Ta": 2.01, "Ta–Ta": 2.71}, "bulk": {"N–N": 2.88, "N–Ta": 2.23, "Ta–Ta": 2.88}}, "roomiest_hole's_radius_A": {"bicrystal": 2.53, "bulk": 1.84}}, "r²SCAN_sites": {"about": "The 12 most disturbed of the boundary's unlike sites, and then the bulk's.", "columns": ["element", "height_over_the_boundary_A", "in_each_repeat", "bonds", "shortest_bond_A", "mean_bond_A", "voronoi_volume_A3", "bader_charge_e", "moment_muB"], "rows": [["Ta", -0.16, 1, 4, 2.02, 2.09, 14.1, 1.93, 0.0], ["N", 0.92, 1, 4, 2.02, 2.08, 13.2, -1.6, 0.0], ["N", -1.23, 1, 4, 2.06, 2.08, 12.9, -1.6, 0.0], ["Ta", -0.52, 1, 4, 2.01, 2.12, 13.7, 1.55, 0.01], ["Ta", 1.11, 1, 4, 2.1, 2.22, 13.6, 0.92, 0.0], ["N", 1.44, 1, 5, 2.01, 2.14, 11.7, -1.73, 0.0], ["Ta", 1.33, 1, 5, 2.07, 2.23, 14.1, 1.72, 0.01], ["N", -0.71, 1, 4, 2.01, 2.12, 14.9, -1.69, 0.01], ["Ta", -1.71, 1, 5, 2.01, 2.19, 14.4, 1.76, 0.17], ["Ta", -1.28, 1, 4, 2.08, 2.26, 14.8, 1.07, 0.02], ["N", -2.01, 1, 5, 2.11, 2.2, 12.2, -1.72, 0.01], ["N", 1.63, 1, 5, 2.14, 2.23, 13.3, -1.69, 0.0], ["Ta", "bulk", null, 6, 2.23, 2.23, 10.8, 1.66, 0.0], ["N", "bulk", null, 6, 2.23, 2.23, 10.8, -1.66, 0.0]]}, "r²SCAN_other_forms": [{"repeat_in_coincidence_cells": 1, "boundary_energy_J_m2": 3.311, "excess_volume_A3_per_A2": 0.57}, {"repeat_in_coincidence_cells": 2, "boundary_energy_J_m2": 3.436, "excess_volume_A3_per_A2": 0.85}], "r²SCAN_structure": {"about": "The relaxed bicrystal, in Cartesian Å. One boundary lies at z = 13.23, and the other at about 0.", "cell": [[5.086, 0.0, 0.0], [-2.543, 9.337, 0.0], [0.0, 0.0, 26.45]], "atoms": ["N 1.57 4.46 0.92", "Ta 0.68 2.56 1.11", "Ta -1.86 7.89 1.33", "N 1.62 0.42 1.44", "N -0.97 5.76 1.63", "Ta 3.27 3.72 1.88", "N 4.20 1.68 2.35", "Ta 0.84 9.03 2.38", "N 1.69 6.99 2.68", "Ta 0.77 4.97 2.79", "N 1.63 2.85 3.10", "Ta 0.79 0.80 3.34", "N -0.88 8.10 3.52", "Ta 3.33 6.09 3.69", "N -0.92 4.04 3.94", "Ta 3.33 2.00 4.22", "N 1.63 9.28 4.44", "Ta 0.81 7.24 4.64", "N 1.64 5.21 4.86", "Ta 0.79 3.17 5.10", "N 1.64 1.10 5.35", "Ta -1.74 8.38 5.57", "N -0.90 6.35 5.78", "Ta 3.34 4.33 6.00", "N 4.19 2.27 6.24", "Ta 3.34 0.21 6.47", "N 1.64 7.50 6.71", "Ta 0.79 5.47 6.93", "N 1.64 3.43 7.14", "Ta 0.80 1.38 7.36", "N -0.90 8.66 7.61", "Ta -1.76 6.61 7.84", "N -0.90 4.58 8.06", "Ta 3.36 2.54 8.26", "N 4.18 0.49 8.50", "Ta 0.78 7.77 8.76", "N 1.63 5.74 8.99", "Ta 0.80 3.69 9.20", "N 1.65 1.66 9.40", "Ta -1.75 8.96 9.64", "N -0.92 6.90 9.87", "Ta 3.33 4.79 10.12", "N 4.24 2.79 10.21", "Ta 3.35 0.83 10.50", "N 1.62 8.10 10.79", "Ta 0.74 5.99 11.08", "N 1.59 3.96 11.22", "Ta 0.71 1.90 11.52", "N -0.91 9.33 11.53", "Ta -1.79 7.10 11.94", "N -0.99 5.18 12.00", "N 4.21 1.16 12.51", "Ta 0.64 8.59 12.70", "Ta 2.57 4.27 13.06", "N 0.97 4.88 14.15", "Ta 1.87 6.77 14.33", "Ta 4.40 1.44 14.55", "N 0.93 8.92 14.67", "N 3.51 3.58 14.85", "Ta -0.73 5.62 15.11", "N -1.66 7.65 15.57", "Ta 1.70 0.31 15.60", "N 0.86 2.35 15.91", "Ta 1.77 4.36 16.02", "N 0.91 6.48 16.33", "Ta 1.75 8.54 16.57", "N 3.43 1.24 16.74", "Ta -0.79 3.25 16.91", "N 3.46 5.29 17.17", "Ta -0.79 7.34 17.44", "N 0.91 0.06 17.66", "Ta 1.74 2.09 17.87", "N 0.91 4.13 18.09", "Ta 1.75 6.16 18.33", "N 0.90 8.23 18.58", "Ta 4.28 0.95 18.79", "N 3.45 2.99 19.00", "Ta -0.79 5.01 19.22", "N -1.65 7.07 19.46", "Ta -0.80 9.13 19.70", "N 0.90 1.83 19.93", "Ta 1.75 3.87 20.15", "N 0.90 5.90 20.36", "Ta 1.74 7.96 20.59", "N 3.44 0.68 20.83", "Ta 4.30 2.72 21.07", "N 3.44 4.76 21.28", "Ta -0.81 6.80 21.48", "N -1.64 8.85 21.72", "Ta 1.76 1.56 21.98", "N 0.92 3.59 22.21", "Ta 1.74 5.65 22.42", "N 0.89 7.68 22.63", "Ta 4.30 0.38 22.86", "N 3.46 2.44 23.10", "Ta -0.79 4.54 23.34", "N -1.70 6.55 23.44", "Ta -0.80 8.51 23.73", "N 0.93 1.24 24.01", "Ta 1.80 3.35 24.31", "N 0.95 5.38 24.44", "Ta 1.84 7.44 24.74", "N 3.46 0.00 24.75", "Ta 4.34 2.24 25.17", "N 3.54 4.16 25.22", "N -1.67 8.18 25.74", "Ta 1.91 0.74 25.93", "Ta -0.02 5.07 26.29"]}, "notes_on_the_results": {"doubts": ["Few or none of the search's random starts led straight to this form, so a lower one may well exist.", "In r²SCAN the bicrystal is spin-polarised.", "In r²SCAN, PBEsol and RPBE the cleaved cell is spin-polarised."]}, "run_times": ["search for the boundary's low forms, on the learned potential NEP89 (in LAMMPS) and the learned potential PET-MAD, 4 runs: 1,114 to 1,474 s each on 16 vCPUs (Intel Xeon).", "r²SCAN relaxation of the bulk, in our DFT code (2 atoms): 33 s on 16 vCPUs (AMD EPYC).", "r²SCAN relaxation of one form of the boundary, with single points of it and of the perfect crystal, in our DFT code, 3 runs (108 atoms): 1,711 to 3,736 s each on 16 vCPUs (Intel Xeon, Intel Xeon 6975P-C).", "r²SCAN relaxation of one form of the boundary, with single points of it and of the perfect crystal, in our DFT code (220 atoms): 3,196 s on 32 vCPUs (AMD EPYC 9755).", "r²SCAN single points of the bicrystal and the perfect crystal, in our DFT code, 2 runs (108 atoms): 2,383 to 3,099 s each on 32 vCPUs (AMD EPYC, Intel Xeon).", "search for the weakest cut, on the learned potential PET-MAD (108 atoms): 101 s on 16 vCPUs (AMD EPYC).", "r²SCAN relaxation and single point of the cleaved cell, in our DFT code (108 atoms): 18,828 s on 32 vCPUs (Intel Xeon).", "PBEsol relaxation of the bulk, in our DFT code (2 atoms): 27 s on 16 vCPUs (AMD EPYC).", "PBEsol single points of the bicrystal and the perfect crystal, in our DFT code, in which at least one calculation stopped for want of memory (108 atoms): 551 s on 16 vCPUs (Intel Xeon).", "PBEsol single points of the bicrystal and the perfect crystal, in our DFT code (58 atoms): 1,200 s on 32 vCPUs (Intel Xeon).", "PBEsol single point of the cleaved cell, in our DFT code (108 atoms): 3,094 s on 32 vCPUs (Intel Xeon).", "RPBE relaxation of the bulk, in our DFT code (2 atoms): 26 s on 16 vCPUs (AMD EPYC).", "RPBE single points of the bicrystal and the perfect crystal, in our DFT code, in which at least one calculation stopped for want of memory (108 atoms): 722 s on 16 vCPUs (Intel Xeon).", "RPBE single points of the bicrystal and the perfect crystal, in our DFT code (108 atoms): 977 s on 32 vCPUs (AMD EPYC).", "RPBE single point of the cleaved cell, in our DFT code (108 atoms): 2,989 s on 32 vCPUs (AMD EPYC).", "r²SCAN single points of the bicrystal and the perfect crystal, in our DFT code, in which at least one calculation stopped for want of memory: 5,462 s on 32 vCPUs (Intel Xeon).", "r²SCAN single points of the bicrystal and the perfect crystal, in our DFT code (220 atoms): 322 s on one H100.", "search for the perfect crystal's weakest flat cut, on the learned potential PET-MAD (62 atoms): 32 s on 8 vCPUs (AMD EPYC).", "r²SCAN relaxation and single point of the cleaved cell, in our DFT code (62 atoms): 8,714 s on 16 vCPUs (Intel Xeon)."]}